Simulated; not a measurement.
{"series": "Core-level shifts of N in wurtzite ZnO", "what_changes": "its site, its partner and the charge", "about": "These values are gathered from the members' own records, and the series may have further members that aren't given here. A pair of members is compared in the methods that have both. The methods disagree on it if two put it in opposite orders, each by more than any stated margin, and it's otherwise too close to tell if one is within that margin. Signs are counted likewise. A percentage is null where the mean size is within the margin. Agreement between methods doesn't show that they're right.", "quantities": [{"quantity": "its N 1s shift, against the line of N_O(-1) in the same crystal, in eV", "methods_and_checks": ["Each is a ΔSCF shift in VASP, with a whole core hole, on r²SCAN's structure in a cell of 140 sites, and is positive for a higher binding energy. A small v is a vacancy. This method missed its lab check: r²SCAN's shifts of hosts' atoms were a mean 56% off those measured for the same bonds at surfaces, at interfaces and in films, mostly too large at charged defects and too small at neutral ones, and its shifts of guests were 89% off. That of Si–H in silicon had the wrong sign, and no metal's line was checked."], "members": [{"member": "Al_Zn–N_O(0)", "note": "The N has 1 Al at 1.81 Å and 3 Zn at 1.94 to 1.95 Å.", "r²SCAN": 0.72, "HSE06": 0.79, "PBEsol": 0.63}, {"member": "F_O–N_O(0)", "note": "The N has 4 Zn at 1.88 to 1.94 Å.", "r²SCAN": 0.59, "HSE06": 0.61, "PBEsol": 0.55}, {"member": "Ga_Zn–N_O(0)", "note": "The N has 1 Ga at 1.84 Å and 3 Zn at 1.94 to 1.95 Å.", "r²SCAN": 1.04, "HSE06": 1.11, "PBEsol": 0.95}, {"member": "In_Zn–N_O(0)", "note": "The N has 3 Zn at 1.93 Å and 1 In at 2.04 Å.", "r²SCAN": 0.92, "HSE06": 1.02, "PBEsol": 0.85}, {"member": "N_O–H_i(0)", "note": "The N has 1 H at 1.03 Å and 4 Zn at 2.02 to 2.03 Å.", "r²SCAN": 2.08, "HSE06": 2.17, "PBEsol": 1.83}, {"member": "N_O–Li_i(0)", "note": "The N has 1 Li at 1.93 Å and 4 Zn at 1.94 to 1.96 Å.", "r²SCAN": 0.78, "HSE06": 0.83, "PBEsol": 0.72}, {"member": "N_O–S_O(-1)", "note": "The N has 4 Zn at 1.90 to 1.91 Å.", "r²SCAN": 0.0, "HSE06": 0.01, "PBEsol": 0.0}, {"member": "N_O–Si_Zn(+1)", "note": "The N has 1 Si at 1.69 Å and 3 Zn at 1.99 Å.", "r²SCAN": 1.91, "HSE06": 2.03, "PBEsol": 1.74}, {"member": "N_O–Sn_Zn(+1)", "note": "The N has 3 Zn at 1.96 to 1.97 Å and 1 Sn at 1.97 Å.", "r²SCAN": 2.02, "HSE06": 2.19, "PBEsol": 1.85}, {"member": "N_O–Zn_i(+1)", "note": "The N has 5 Zn at 1.94 to 2.03 Å.", "r²SCAN": 1.82, "HSE06": 1.94, "PBEsol": 1.71}, {"member": "N_O–v_O(+1)", "note": "The N has 4 Zn at 1.86 to 1.93 Å.", "r²SCAN": 1.08, "HSE06": 1.13, "PBEsol": 1.02}, {"member": "N_O–v_O(-1)", "note": "The N has 4 Zn at 1.91 to 1.93 Å.", "r²SCAN": 0.07, "HSE06": 0.07, "PBEsol": 0.08}], "agreement": {"margin": 0.1, "all methods": {"on_each_member's_sign": {"agree": 10, "disagree": 0, "too_close_to_tell": 2}, "on_each_pair's_order": {"agree": 58, "disagree": 0, "too_close_to_tell": 8}}, "HSE06 against r²SCAN": {"on_each_member's_sign": {"agree": 10, "disagree": 0, "too_close_to_tell": 2}, "on_each_pair's_order": {"agree": 60, "disagree": 0, "too_close_to_tell": 6}, "mean_difference": 0.0725, "mean_absolute_difference_as_percent_of_the_mean_size": 6.7, "mean_absolute_difference_in_changes_between_members_as_percent_of_their_mean_size": 7.0}, "PBEsol against r²SCAN": {"on_each_member's_sign": {"agree": 10, "disagree": 0, "too_close_to_tell": 2}, "on_each_pair's_order": {"agree": 58, "disagree": 0, "too_close_to_tell": 8}, "mean_difference": -0.0917, "mean_absolute_difference_as_percent_of_the_mean_size": 8.6, "mean_absolute_difference_in_changes_between_members_as_percent_of_their_mean_size": 10.1}}}]}